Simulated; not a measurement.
{"formula": "K2RuTe3O12", "space_group": "R-3m", "property": "orbital make-up of the electronic states", "method": {"name": "r²SCAN, with Löwdin's projections of the states", "program": "our DFT code", "known_error": "In our tests on 61 crystals, our DFT code and VASP agreed within 0.05 eV on a centre and 1 point on a share nine times in ten, but another choice of orbitals often changes a share by 10 to 60% of itself, and typically moves a centre by 0.1 eV, or by 0.3 for an early metal's d and 0.7 for a metal's p."}, "notes": ["Our DFT code projects the states on free atoms' orbitals, made orthogonal by Löwdin's method, and our own script averages over energy, so counts and shares are approximate.", "A shell's centre is the mean energy of the middle 80% of its filled states, over all its element's atoms, and its marks are the means around their 10% and 90% points. Its count includes its share of the bonds, so a formally empty shell has one too.", "What a shell has below the lowest energy that is counted, as in the 2s bands of N, O and F, is left out, so its count can be short.", "Energies are from the valence-band top, and states are counted down to −12 eV, or −17 for K 3p and Te 5s. A shell may have gaps between its marks, so its centre is a mean and needn't be a level. Weight in a distant band can pull a mark far out, and the centre too.", "The shares of the highest filled and the lowest empty state are means over any states that are degenerate with them. Those within 0.3 eV can differ, since a flatter band nearby can outweigh that state.", "The rest of the states lies in shells that aren't named, such as most elements' outer s, or in no orbital, as between the atoms. Most metals' empty p shells aren't projected on, so their neighbours' counts and shares take in part of that weight.", "These states are calculated without spin–orbit coupling, which would split Te 5p.", "The remaining notes are on the crystal's structure and ground state.", "The magnetic orders were compared without spin–orbit coupling, which is strong on Ru, and can change which is lowest.", "r²SCAN can choose the wrong magnetic order, or give one to a crystal that really has none."], "caution": "The crystal's structure or ground state is in some doubt; see the notes after the results.", "values": {"filled_shells": {"K 3p": {"electrons_per_atom": 6.0, "centre_eV": -12.89, "lower_mark_eV": -12.9, "upper_mark_eV": -12.9}, "Ru 4d": {"electrons_per_atom": 5.8, "centre_eV": -3.45, "lower_mark_eV": -7.2, "upper_mark_eV": -0.3}, "Te 5s": {"electrons_per_atom": 0.7, "centre_eV": -11.11, "lower_mark_eV": -12.6, "upper_mark_eV": -5.2}, "Te 5p": {"electrons_per_atom": 1.2, "centre_eV": -7.13, "lower_mark_eV": -9.4, "upper_mark_eV": -4.1}, "O 2p": {"electrons_per_atom": 4.9, "centre_eV": -3.87, "lower_mark_eV": -7.4, "upper_mark_eV": -2.0}}, "shares_within_0.3_eV_of_the_valence_band_top_percent": {"Ru 4d": 62, "O 2p": 28, "Te 5s": 5, "Te 5p": 1, "the rest": 4}, "shares_within_0.3_eV_of_the_conduction_band_bottom_percent": {"Ru 4d": 62, "O 2p": 29, "Te 5s": 3, "Te 5p": 2, "the rest": 4}, "shares_of_the_highest_filled_state_percent": {"Ru 4d": 64, "O 2p": 28, "Te 5s": 4, "Te 5p": 1, "the rest": 4}, "shares_of_the_lowest_empty_state_percent": {"Ru 4d": 57, "O 2p": 29, "Te 5s": 5, "Te 5p": 3, "the rest": 6}}, "structure": {"cell": {"a": 7.216, "c": 17.121}, "sites": [["K", "6c", 0, 0, 0.3699], ["Ru", "3a", 0, 0, 0], ["Te", "9d", 0.5, 0, 0.5], ["O", "18h", 0.1312, 0.8688, 0.1903], ["O", "18h", 0.1356, 0.8644, 0.9414]], "relaxed_in": "r²SCAN", "starting_structure": "a guess, made by putting other elements into another crystal's structure, and relaxing or resizing it with learned potentials"}, "ground_state": {"method": "r²SCAN", "program": "our DFT code", "energy_above_hull_meV_per_atom": 0, "magnetic_order": "antiferromagnetic"}, "notes_on_the_results": {"notes": ["The highest energy at which K 3p holds most of the states is −12.85 eV, and the next band begins 0.15 eV above that.", "The remaining notes are on the crystal's structure and ground state.", "Without a U, the gap in r²SCAN of a compound with moments on an open d shell can be several times too narrow."]}, "run_times": {"this_property": ["Our DFT code, r²SCAN single point with density of states (36 atoms, 5×5×5 k-mesh, 9×9×9 k-mesh for the density of states, spin-polarised): 65 s on 16 vCPUs (AMD EPYC)."]}}